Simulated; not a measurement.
{"material": "Nb3Be2", "structure_type": "space group P4/mbm", "space_group": "P4/mbm (127)", "method": "Plane-wave PAW DFT, on a perfect, fully ordered crystal. r²SCAN, PBEsol and RPBE each relaxed it at 0 K within its space group, and searched its primitive cell for a lower electronic or magnetic state. Each keeps its own lattice. The main method is r²SCAN, whose lattice and moments any further method takes, with no such search. Spin–orbit coupling is left out unless it's named. The values are thermal means at 295 K over the interpolated bands' Fermi surface, of both spins. ρλ is the resistivity times the mean free path if every state has the same path, and at equal specularity and reflection a lower one usually means that walls and grain boundaries cost less. Its mean is that of the mean conductivity. The ballistic conductance is per area of the named plane. Sheets are counted in the double-zone scheme where the space group sticks bands together. A separate HSE06 run did search for a lower state, and the doubts give its result. These values have no lab check of their own.", "conventional_cell_by_method": {"r²SCAN": {"a_A": 6.5087, "c_A": 3.3628}, "PBEsol": {"a_A": 6.4561, "c_A": 3.3325}, "RPBE": {"a_A": 6.5536, "c_A": 3.3864}}, "primitive_cell_in_r²SCAN": {"vectors_A": [[6.5087, 0.0, 0.0], [0.0, 6.5087, 0.0], [0.0, 0.0, 3.3628]], "fractional_sites": [["Nb", 0.0, 0.0, 0.0], ["Nb", 0.5, 0.5, 0.0], ["Nb", 0.1796, 0.6796, 0.5], ["Nb", 0.8204, 0.3204, 0.5], ["Nb", 0.3204, 0.1796, 0.5], ["Nb", 0.6796, 0.8204, 0.5], ["Be", 0.3866, 0.8866, 0.0], ["Be", 0.6134, 0.1134, 0.0], ["Be", 0.1134, 0.3866, 0.0], ["Be", 0.8866, 0.6134, 0.0]]}, "by_method": {"r²SCAN": {"rho_lambda_1e-16_ohm_m2": {"along a": 10.7, "along c": 7.52, "mean": 9.39}, "ballistic_conductance_1e15_S_m2": {"(001)": 0.897, "(100)": 0.746, "(110)": 0.691, "(101)": 0.882, "(111)": 0.859, "mean over all planes": 0.799}, "area_of_both_spins_per_A2": 32.6, "mean_speed_1e5_m_s": 3.85, "states_per_eV_and_atom": 0.828}, "PBEsol": {"rho_lambda_1e-16_ohm_m2": {"along a": 10.7, "along c": 7.31, "mean": 9.27}, "ballistic_conductance_1e15_S_m2": {"(001)": 0.927, "(100)": 0.748, "(110)": 0.704, "(101)": 0.899, "(111)": 0.875, "mean over all planes": 0.809}, "area_of_both_spins_per_A2": 33.0, "mean_speed_1e5_m_s": 3.69, "states_per_eV_and_atom": 0.879}, "RPBE": {"rho_lambda_1e-16_ohm_m2": {"along a": 10.9, "along c": 7.66, "mean": 9.54}, "ballistic_conductance_1e15_S_m2": {"(001)": 0.883, "(100)": 0.734, "(110)": 0.683, "(101)": 0.867, "(111)": 0.845, "mean over all planes": 0.786}, "area_of_both_spins_per_A2": 32.0, "mean_speed_1e5_m_s": 3.57, "states_per_eV_and_atom": 0.907}, "r²SCAN with spin–orbit coupling": {"rho_lambda_1e-16_ohm_m2": {"along a": 10.9, "along c": 7.55, "mean": 9.5}, "ballistic_conductance_1e15_S_m2": {"(001)": 0.89, "(100)": 0.733, "(110)": 0.679, "(101)": 0.875, "(111)": 0.852, "mean over all planes": 0.789}, "area_of_both_spins_per_A2": 32.2, "mean_speed_1e5_m_s": 3.8, "states_per_eV_and_atom": 0.828}, "LAK": {"rho_lambda_1e-16_ohm_m2": {"along a": 10.8, "along c": 7.52, "mean": 9.43}, "ballistic_conductance_1e15_S_m2": {"(001)": 0.897, "(100)": 0.743, "(110)": 0.682, "(101)": 0.879, "(111)": 0.856, "mean over all planes": 0.795}, "area_of_both_spins_per_A2": 32.4, "mean_speed_1e5_m_s": 3.92, "states_per_eV_and_atom": 0.803}, "TASK": {"rho_lambda_1e-16_ohm_m2": {"along a": 10.8, "along c": 7.56, "mean": 9.44}, "ballistic_conductance_1e15_S_m2": {"(001)": 0.892, "(100)": 0.742, "(110)": 0.686, "(101)": 0.877, "(111)": 0.855, "mean over all planes": 0.794}, "area_of_both_spins_per_A2": 32.4, "mean_speed_1e5_m_s": 4.14, "states_per_eV_and_atom": 0.764}, "HSE06": {"rho_lambda_1e-16_ohm_m2": {"along a": 11.4, "along c": 7.8, "mean": 9.88}, "ballistic_conductance_1e15_S_m2": {"(001)": 0.86, "(100)": 0.707, "(110)": 0.646, "(101)": 0.843, "(111)": 0.82, "mean over all planes": 0.759}, "area_of_both_spins_per_A2": 30.9, "mean_speed_1e5_m_s": 4.56, "states_per_eV_and_atom": 0.652}}, "mean_rho_lambda": {"range_across_methods_as_percent_of_their_mean": 6.5, "over_copper's_in_the_same_functional": {"r²SCAN": 1.43, "PBEsol": 1.42, "RPBE": 1.38, "r²SCAN with spin–orbit coupling": 1.44, "LAK": 1.43, "TASK": 1.44, "HSE06": 1.5}}, "sheets_in_r²SCAN_at_0_K_with_at_least_1_percent_of_the_area": [{"copies": 1, "form": "open", "percent_of_the_area": 23.0, "mean_speed_1e5_m_s": 3.53}, {"copies": 1, "form": "closed, around holes", "percent_of_the_area": 14.0, "mean_speed_1e5_m_s": 3.91}, {"copies": 2, "form": "open", "percent_of_the_area": 26.0, "mean_speed_1e5_m_s": 4.4}, {"copies": 1, "form": "closed, around holes", "percent_of_the_area": 11.0, "mean_speed_1e5_m_s": 4.13}, {"copies": 1, "form": "closed, around holes", "percent_of_the_area": 6.5, "mean_speed_1e5_m_s": 3.24}, {"copies": 1, "form": "closed, around holes", "percent_of_the_area": 3.0, "mean_speed_1e5_m_s": 3.56}, {"copies": 1, "form": "closed, around holes", "percent_of_the_area": 2.2, "mean_speed_1e5_m_s": 4.45}, {"copies": 4, "form": "closed, around holes", "percent_of_the_area": 8.3, "mean_speed_1e5_m_s": 3.25}, {"copies": 2, "form": "closed, around holes", "percent_of_the_area": 3.4, "mean_speed_1e5_m_s": 2.9}, {"copies": 1, "form": "closed, around holes", "percent_of_the_area": 1.0, "mean_speed_1e5_m_s": 5.81}], "percent_of_the_projected_states_within_0.1_eV_of_the_Fermi_level_in_r²SCAN": {"Nb s": 5, "Nb p": 6, "Nb d": 74, "Be s": 4, "Be p": 10}, "notes_on_the_results": {"doubts": ["In HSE06 the program warned of a possible lower state, with a gap or unpaired spins, though true metals can get that warning too. A search of the primitive cell found none."]}, "run_times": ["r²SCAN relaxation of the crystal, with a search for lower electronic states, in the DFT code (10 atoms): 100 s on 32 vCPUs (AMD EPYC 9755).", "PBEsol relaxation of the crystal, with a search for lower electronic states, in the DFT code (10 atoms): 31 s on 32 vCPUs (AMD EPYC).", "RPBE relaxation of the crystal, with a search for lower electronic states, in the DFT code (10 atoms): 90 s on 32 vCPUs (Intel Xeon).", "r²SCAN Fermi surface, in the DFT code (10 atoms): 30 s on 16 vCPUs (Intel Xeon Platinum 8488C).", "PBEsol Fermi surface, in the DFT code (10 atoms): 14 s on 16 vCPUs (Intel Xeon 6975P-C).", "RPBE Fermi surface, in the DFT code (10 atoms): 14 s on 16 vCPUs (Intel Xeon).", "r²SCAN with spin–orbit coupling Fermi surface, in the DFT code (10 atoms): 62 s on 16 vCPUs (AMD EPYC 9755).", "LAK Fermi surface, in the DFT code (10 atoms): 21 s on 16 vCPUs (Intel Xeon 6975P-C).", "TASK Fermi surface, in the DFT code (10 atoms): 20 s on 16 vCPUs (Intel Xeon 6975P-C).", "HSE06 Fermi surface, in the DFT code (10 atoms): 29 s on 16 vCPUs (Intel Xeon 6975P-C).", "HSE06 Fermi surface after a search for lower electronic states, in the DFT code (10 atoms): 172 s on 16 vCPUs (Intel Xeon 6975P-C)."]}